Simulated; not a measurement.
{"series": "Local modes of N_Ge–Si_Ge in germanium, by charge", "what_changes": "the charge", "about": "These values are gathered from the members' own records, and the series may have further members that aren't given here. A pair of members is compared in the methods that have both. The methods disagree on it if two put it in opposite orders, each by more than any stated margin, and it's otherwise too close to tell if one is within that margin. Signs are counted likewise. A percentage is null where the mean size is within the margin. Agreement between methods doesn't show that they're right.", "quantities": [{"quantity": "the harmonic wavenumber of the highest local vibrational mode of the defect's light atoms and their neighbours, in cm⁻¹", "methods_and_checks": ["Plane-wave PAW DFT in VASP, by finite displacements, in cells of 64 to 224 sites. Each method relaxes the defect itself, on one fixed lattice. A mode counts as local only outside the host's phonon bands, so a defect with none may still vibrate faster than one whose mode lies in a gap between them. Another method's value is for the mode that is highest in r²SCAN, though it may not be that method's own highest. It's r²SCAN's value times their ratio, which may be from a smaller cell or fewer k-points. A small v is a vacancy. For modes of heavier atoms, r²SCAN passed a check against 45 measured lines in semiconductors, with none in an oxide. It found no mode for one. Its harmonic values of the rest were 2.0% off on average and 9% at worst, and its changes between defects in one host were 8% off, with the right sign in 269 of the 270 that were over 3%. HSE06 was about 2% off, and PBEsol and RPBE 3 to 4% too low."], "members": [{"member": "-1", "note": "In r²SCAN it lies 136% above the host's phonon bands. The light atom with the largest share is N (75%), which is nearest to Si at 1.78 Å and Ge at 1.98 Å.", "r²SCAN": 701.0, "HSE06": 714.0}, {"member": "0", "note": "In r²SCAN it lies 125% above the host's phonon bands. The light atom with the largest share is N (75%), which is nearest to Si at 1.80 Å and Ge at 2.00 Å.", "r²SCAN": 668.0, "HSE06": 681.0}, {"member": "+1", "note": "In r²SCAN it lies 65% above the host's phonon bands. The light atom with the largest share is N (75%), which is nearest to Si at 1.91 Å and Ge at 2.20 Å.", "r²SCAN": 491.0, "HSE06": 500.0, "PBEsol": 486.0, "RPBE": 498.0}], "agreement": {"margin": 10.0, "all methods": {"on_each_member's_sign": {"agree": 3, "disagree": 0}, "on_each_pair's_order": {"agree": 3, "disagree": 0}}, "HSE06 against r²SCAN": {"on_each_member's_sign": {"agree": 3, "disagree": 0}, "on_each_pair's_order": {"agree": 3, "disagree": 0}, "mean_difference": 11.7, "mean_absolute_difference_as_percent_of_the_mean_size": 1.9, "mean_absolute_difference_in_changes_between_members_as_percent_of_their_mean_size": 1.9}}}]}